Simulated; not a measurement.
{"subject": "Diffusion of Ta along the coincidence interface of Rh(111) with Ti-terminated TiN(111)", "series": ["Solutes and the host's own atoms diffusing along the coincidence interface of Rh(111) with Ti-terminated TiN(111), in which the moving element changes", "Diffusion of Ta along interfaces of Rh (fcc), in which the liner or cap changes"], "method": "Plane-wave PAW r²SCAN, at a cutoff of 510 eV, with no spin–orbit coupling, zero-point energy, tunnelling or entropy. The periodic cell has 187 sites and one defect, 10.7 Å from its images. Its size is fixed, as are the atoms at its second interface, 13.2 Å away through the Rh and 9.4 Å on the other side. The perfect crystal's cell has 108 sites, and meshes that are about as dense. A learned potential proposed the defect's forms and the hops between them, some of several atoms at once, from 4.5 Å into the Rh, where heights are negative, to 1.0 Å beyond the interface. The guest wasn't tried on the sites of the TiN or inside that, where it may lie lower. An optimiser of ours then relaxed on r²SCAN's forces the forms that might be lowest, and the forms and saddles of the lowest routes, aiming at 0.03 eV/Å, on 4 k-points and with a Gaussian smearing of 0.25 eV. Those runs had no spin. It passed by those of the host's hops that the potential, corrected by the case's DFT results, put about 0.3 eV or more under their route's top. Hops in which atoms pass from site to site in a ring round the cell were left out. Each relaxed hop was traced from end to end, in steps that move no atom by more than about 1 Å, so a short one may have no points but its ends and its top. No frequencies were calculated. Each energy is a single point on 25 k-points, with a search for lower electronic states, extrapolated from a smearing of 0.15 eV. There the program solves a few k-points and interpolates to the rest, and the search's trials take a coarser mesh. The other methods are such single points on r²SCAN's deciding structures, on 25 k-points, scaled to their own volume of Rh: PBEsol (480 eV, lengths × 0.9943) and RPBE (480 eV, lengths × 1.0142). Lengths, charges and moments are r²SCAN's. A route is a chain of hops that carries Ta on without end, at least partly along the named direction, and its migration barrier is its highest point over that defect's lowest form. A guest and its vacancy or extra atom travel together, within about half the cell's width, so routes on which they part are left out. Each activation energy counts from the lowest state in its own cell, so where the interface binds the mover it can have a higher one than the crystal and still carry more. An activation energy adds the cost of forming that defect from the lowest state of Ta in the same cell, with the host's atoms taken from or given to the perfect crystal.", "known_errors": "In random cases without a gap, a second search, twice as hard and on another potential, changed the easiest direction's value by 0.03 eV on average (2% of the mean value), and by over 0.1 eV in 4 of 32, and the other direction's by 0.02 eV on average (1% of the mean value), and by over 0.1 eV in 3 of 32. In tests, mostly of metals' grain boundaries, a new search in a cell of about twice the area changed the easiest direction's value by 0.15 eV on average (8% of the mean value), and by over 0.1 eV in 7 of 12, and the other direction's by 0.13 eV on average (6% of the mean value), and by over 0.1 eV in 3 of 11. One ordered boundary or interface at 0 K isn't a real one, which is more disordered and has many routes.", "lab_check": "This sort missed its lab check, of activation energies along wires' interfaces. Differences between liners or caps were off by 0.39 eV, or 128% of their measured size. Real liners and caps are often amorphous, and ours are crystals.", "clean_interface": {"method": "r²SCAN", "surface_cells_of_wire_and_partner": [16, 13], "angle_between_their_shortest_lattice_vectors_deg": 13.9, "wire_strain_percent": 0, "partner_principal_strains_percent": [-0.4, -0.4], "wire_thickness_A": 13.2, "partner_thickness_A": 9.4, "wire_atoms_in_a_full_layer": 16, "wire_atoms_added_at_the_interface": 0, "wires_outer_layers": [{"atoms": 16, "spacing_from_the_partners_first_layer_A": 2.15}], "pairs_across_the_interface": {"Rh-N": {"shortest_A": 3.32}, "Rh-Ti": {"shortest_A": 2.34, "within_3.62_A": {"pairs_per_nm2": 54.0, "mean_A": 2.91}}}, "work_of_separation_J_m2": 5.56, "work_of_parting_one_layer_within_the_wire_J_m2": 3.4, "found_by": "learned potentials' searches over translations and the number of the wire's atoms, with the lowest forms relaxed in r²SCAN. The orientation and termination were chosen, and the interface was kept sharp."}, "doubts": ["Some of these results are doubtful; see the notes after them."], "in_the_perfect_crystal": [{"defect": "Ta on a site", "searched": {"PET-MAD": {"starts": 5, "forms": 1}, "r²SCAN": {"forms": 1}}, "forms": [{"form": "A", "Ta": {"neighbours_A": {"Rh": [2.69, 2.69, 2.69, 2.69, 2.69, 2.69, 2.69, 2.69, 2.69, 2.69, 2.69, 2.69]}, "next_atom_beyond_those_A": 3.8, "Voronoi_volume_A3": 13.7, "from_the_nearest_Rh_site_A": 0.0, "Bader_charge_e": 1.63}, "over_the_lowest_form_eV": {"r²SCAN": 0.0}}], "lowest_form_over_the_lowest_state_of_Ta_here_eV": {"r²SCAN": 0.0, "PBEsol": 0.0, "RPBE": 0.0}}, {"defect": "Ta in place of Rh, with one Rh vacancy", "searched": {"PET-MAD": {"starts": 20, "forms": 7, "paths": 21}, "r²SCAN": {"forms": 5, "paths": 2, "further_tops_looked_at": 3}}, "forms": [{"form": "A", "Ta": {"neighbours_A": {"Rh": [2.67, 2.67, 2.67, 2.67, 2.69, 2.69, 2.7, 2.7, 2.7, 2.71, 2.71, 2.74]}, "next_atom_beyond_those_A": 3.77, "Voronoi_volume_A3": 13.8, "from_the_nearest_Rh_site_A": 0.05, "Bader_charge_e": 1.63}, "emptiest_Rh_site_before_it_was_emptied": {"neighbours_A": {"Rh": [2.69, 2.69, 2.69, 2.69, 2.69, 2.69, 2.69, 2.69, 2.69, 2.69, 2.69, 2.69]}, "next_atom_beyond_those_A": 3.8, "Voronoi_volume_A3": 13.7}, "nearest_atom_to_that_site_now_A": 2.63, "Ta_to_that_A": 5.33, "over_the_lowest_form_eV": {"r²SCAN": 0.0}}, {"form": "B", "Ta": {"neighbours_A": {"Rh": [2.69, 2.69, 2.69, 2.69, 2.69, 2.69, 2.69, 2.69, 2.69, 2.69, 2.69, 2.69]}, "next_atom_beyond_those_A": 3.8, "Voronoi_volume_A3": 13.8, "from_the_nearest_Rh_site_A": 0.0, "Bader_charge_e": 1.63}, "emptiest_Rh_site_before_it_was_emptied": {"neighbours_A": {"Rh": [2.69, 2.69, 2.69, 2.69, 2.69, 2.69, 2.69, 2.69, 2.69, 2.69, 2.69, 2.69]}, "next_atom_beyond_those_A": 3.8, "Voronoi_volume_A3": 13.7}, "nearest_atom_to_that_site_now_A": 2.62, "Ta_to_that_A": 7.11, "over_the_lowest_form_eV": {"r²SCAN": 0.07}}, {"form": "C", "Ta": {"neighbours_A": {"Rh": [2.63, 2.63, 2.63, 2.63, 2.69, 2.69, 2.72, 2.72, 2.72, 2.72, 2.74]}, "next_atom_beyond_those_A": 3.7, "Voronoi_volume_A3": 14.8, "from_the_nearest_Rh_site_A": 0.08, "Bader_charge_e": 1.62}, "emptiest_Rh_site_before_it_was_emptied": {"neighbours_A": {"Rh": [2.69, 2.69, 2.69, 2.69, 2.69, 2.69, 2.69, 2.69, 2.69, 2.69, 2.69, 2.69]}, "next_atom_beyond_those_A": 3.8, "Voronoi_volume_A3": 13.7}, "nearest_atom_to_that_site_now_A": 2.6, "Ta_to_that_A": 2.6, "over_the_lowest_form_eV": {"r²SCAN": 0.15}}, {"form": "D", "Ta": {"neighbours_A": {"Rh": [2.68, 2.68, 2.68, 2.68, 2.69, 2.69, 2.69, 2.69, 2.69, 2.69, 2.71, 2.71]}, "next_atom_beyond_those_A": 3.79, "Voronoi_volume_A3": 13.8, "from_the_nearest_Rh_site_A": 0.0, "Bader_charge_e": 1.62}, "emptiest_Rh_site_before_it_was_emptied": {"neighbours_A": {"Rh": [2.69, 2.69, 2.69, 2.69, 2.69, 2.69, 2.69, 2.69, 2.69, 2.69, 2.69, 2.69]}, "next_atom_beyond_those_A": 3.8, "Voronoi_volume_A3": 13.7}, "nearest_atom_to_that_site_now_A": 2.64, "Ta_to_that_A": 4.65, "over_the_lowest_form_eV": {"r²SCAN": 0.18}}], "lowest_form_over_the_lowest_state_of_Ta_here_eV": {"r²SCAN": 1.7, "PBEsol": 1.94, "RPBE": 1.6}, "main_hops": [{"hop": 1, "between_forms": ["C", "C"], "atoms_that_move_A": [["Ta", 2.52]], "Ta_at_the_top": {"neighbours_A": {"Rh": [2.45, 2.45, 2.45, 2.45, 2.92, 2.92, 2.92, 2.93]}, "next_atom_beyond_those_A": 3.53, "Voronoi_volume_A3": 17.2, "Bader_charge_e": 1.61}, "top_over_its_two_ends_eV": {"r²SCAN": [1.72, 1.72]}, "top_over_the_lowest_form_eV": {"r²SCAN": 1.88}}, {"hop": 2, "between_forms": ["C", "D"], "atoms_that_move_A": [["Rh", 2.62]], "Rh_at_the_top": {"neighbours_A": {"Rh": [2.46, 2.47, 2.47, 2.47, 2.88, 2.89, 2.9, 2.93]}, "next_atom_beyond_those_A": 3.48, "Voronoi_volume_A3": 17.2, "Bader_charge_e": 0.06}, "top_over_its_two_ends_eV": {"r²SCAN": [1.86, 1.83]}, "top_over_the_lowest_form_eV": {"r²SCAN": 2.01}}], "lowest_route_in_any_direction": {"hops_in_a_repeat": 7, "repeat_A": 2.69, "highest_hop": 2, "migration_barrier_eV": {"r²SCAN": 2.01, "PBEsol": 2.12, "RPBE": 1.86}}}, {"defect": "Ta as an interstitial, or on a site beside an interstitial Rh atom", "not_calculated": "The learned potential put this defect's forms, and any routes that it found, over 1 eV above another's."}], "at_the_interface": [{"defect": "Ta on a site", "searched": {"PET-MAD": {"starts": 28, "forms": 12}, "r²SCAN": {"forms": 6}}, "forms": [{"form": "A", "Ta": {"height_A": -3.29, "neighbours_A": {"Rh": [2.66, 2.67, 2.67, 2.67, 2.69, 2.69, 2.69, 2.71, 2.71, 2.71, 2.76, 2.78]}, "next_atom_beyond_those_A": 3.78, "Voronoi_volume_A3": 13.9, "from_the_nearest_Rh_site_A": 0.04, "Bader_charge_e": 1.59}, "over_the_lowest_form_eV": {"r²SCAN": 0.0}}, {"form": "B", "Ta": {"height_A": -3.29, "neighbours_A": {"Rh": [2.65, 2.68, 2.68, 2.68, 2.7, 2.7, 2.72, 2.72, 2.72, 2.74, 2.74, 2.78]}, "next_atom_beyond_those_A": 3.78, "Voronoi_volume_A3": 14.1, "from_the_nearest_Rh_site_A": 0.02, "Bader_charge_e": 1.59}, "over_the_lowest_form_eV": {"r²SCAN": 0.04}}, {"form": "C", "Ta": {"height_A": -3.32, "neighbours_A": {"Rh": [2.65, 2.66, 2.66, 2.68, 2.68, 2.69, 2.7, 2.7, 2.71, 2.72, 2.75, 2.81]}, "next_atom_beyond_those_A": 3.78, "Voronoi_volume_A3": 13.9, "from_the_nearest_Rh_site_A": 0.03, "Bader_charge_e": 1.59}, "over_the_lowest_form_eV": {"r²SCAN": 0.09}}], "lowest_form_over_the_lowest_state_of_Ta_here_eV": {"r²SCAN": 0.0, "PBEsol": 0.0, "RPBE": 0.0}}, {"defect": "Ta in place of Rh, with one Rh vacancy", "searched": {"PET-MAD": {"starts": 292, "forms": 284, "paths": 543}, "r²SCAN": {"forms": 24, "paths": 13, "further_tops_looked_at": 19}}, "forms": [{"form": "A", "Ta": {"height_A": -3.29, "neighbours_A": {"Rh": [2.65, 2.67, 2.68, 2.69, 2.7, 2.7, 2.7, 2.71, 2.72, 2.72, 2.76, 2.78]}, "next_atom_beyond_those_A": 3.79, "Voronoi_volume_A3": 14.0, "from_the_nearest_Rh_site_A": 0.04, "Bader_charge_e": 1.62}, "emptiest_Rh_site_before_it_was_emptied": {"height_A": -3.35, "neighbours_A": {"Rh": [2.65, 2.65, 2.66, 2.68, 2.68, 2.68, 2.69, 2.7, 2.71, 2.71, 2.76, 2.79]}, "next_atom_beyond_those_A": 3.76, "Voronoi_volume_A3": 13.9}, "nearest_atom_to_that_site_now_A": 2.45, "Ta_to_that_A": 5.35, "over_the_lowest_form_eV": {"r²SCAN": 0.0}}, {"form": "B", "Ta": {"height_A": -3.3, "neighbours_A": {"Rh": [2.67, 2.67, 2.67, 2.67, 2.69, 2.7, 2.71, 2.71, 2.71, 2.72, 2.76, 2.78]}, "next_atom_beyond_those_A": 3.78, "Voronoi_volume_A3": 14.0, "from_the_nearest_Rh_site_A": 0.05, "Bader_charge_e": 1.62}, "emptiest_Rh_site_before_it_was_emptied": {"height_A": -3.34, "neighbours_A": {"Rh": [2.66, 2.67, 2.67, 2.68, 2.69, 2.69, 2.69, 2.7, 2.71, 2.72, 2.73, 2.74]}, "next_atom_beyond_those_A": 3.73, "Voronoi_volume_A3": 13.9}, "nearest_atom_to_that_site_now_A": 2.5, "Ta_to_that_A": 5.32, "over_the_lowest_form_eV": {"r²SCAN": 0.05}}, {"form": "C", "Ta": {"height_A": -3.29, "neighbours_A": {"Rh": [2.65, 2.66, 2.67, 2.68, 2.69, 2.69, 2.7, 2.7, 2.7, 2.78, 2.79]}, "next_atom_beyond_those_A": 3.64, "Voronoi_volume_A3": 15.1, "from_the_nearest_Rh_site_A": 0.09, "Bader_charge_e": 1.58}, "emptiest_Rh_site_before_it_was_emptied": {"height_A": -3.34, "neighbours_A": {"Rh": [2.66, 2.67, 2.67, 2.68, 2.69, 2.69, 2.69, 2.7, 2.71, 2.72, 2.73, 2.74]}, "next_atom_beyond_those_A": 3.73, "Voronoi_volume_A3": 13.9}, "nearest_atom_to_that_site_now_A": 2.56, "Ta_to_that_A": 2.59, "over_the_lowest_form_eV": {"r²SCAN": 0.32}}, {"form": "D", "Ta": {"height_A": -3.33, "neighbours_A": {"Rh": [2.6, 2.65, 2.67, 2.69, 2.7, 2.7, 2.72, 2.72, 2.73, 2.74, 2.74]}, "next_atom_beyond_those_A": 3.7, "Voronoi_volume_A3": 15.0, "from_the_nearest_Rh_site_A": 0.06, "Bader_charge_e": 1.58}, "emptiest_Rh_site_before_it_was_emptied": {"height_A": -3.33, "neighbours_A": {"Rh": [2.66, 2.67, 2.67, 2.67, 2.67, 2.69, 2.69, 2.69, 2.7, 2.73, 2.77, 2.79]}, "next_atom_beyond_those_A": 3.79, "Voronoi_volume_A3": 13.9}, "nearest_atom_to_that_site_now_A": 2.6, "Ta_to_that_A": 2.61, "over_the_lowest_form_eV": {"r²SCAN": 0.44}}, {"form": "E", "Ta": {"height_A": -3.32, "neighbours_A": {"Rh": [2.66, 2.67, 2.67, 2.68, 2.69, 2.7, 2.7, 2.71, 2.72, 2.72, 2.73, 2.75]}, "next_atom_beyond_those_A": 3.72, "Voronoi_volume_A3": 13.9, "from_the_nearest_Rh_site_A": 0.02, "Bader_charge_e": 1.59}, "emptiest_Rh_site_before_it_was_emptied": {"height_A": -3.31, "neighbours_A": {"Rh": [2.66, 2.67, 2.67, 2.68, 2.69, 2.69, 2.69, 2.7, 2.72, 2.73, 2.77, 2.79]}, "next_atom_beyond_those_A": 3.75, "Voronoi_volume_A3": 14.0}, "nearest_atom_to_that_site_now_A": 2.62, "Ta_to_that_A": 4.72, "over_the_lowest_form_eV": {"r²SCAN": 0.53}}, {"form": "F", "Ta": {"height_A": -3.29, "neighbours_A": {"Rh": [2.66, 2.67, 2.68, 2.68, 2.69, 2.7, 2.71, 2.71, 2.71, 2.72, 2.76, 2.76]}, "next_atom_beyond_those_A": 3.7, "Voronoi_volume_A3": 14.0, "from_the_nearest_Rh_site_A": 0.09, "Bader_charge_e": 1.59}, "emptiest_Rh_site_before_it_was_emptied": {"height_A": -1.06, "neighbours_A": {"Ti": [2.47, 2.78], "Rh": [2.62, 2.66, 2.68, 2.71, 2.72, 2.73, 2.74, 2.77, 2.8]}, "next_atom_beyond_those_A": 3.13, "Voronoi_volume_A3": 14.2}, "nearest_atom_to_that_site_now_A": 2.37, "Ta_to_that_A": 6.46, "over_the_lowest_form_eV": {"r²SCAN": 0.83}}], "lowest_form_over_the_lowest_state_of_Ta_here_eV": {"r²SCAN": 1.29, "PBEsol": 1.54, "RPBE": 1.24}, "main_hops": [{"hop": 1, "between_forms": ["C", "D"], "atoms_that_move_A": [["Ta", 2.53]], "Ta_at_the_top": {"height_A": -3.32, "neighbours_A": {"Rh": [2.44, 2.46, 2.5, 2.54, 2.76, 2.9, 2.92, 3.03]}, "next_atom_beyond_those_A": 3.42, "Voronoi_volume_A3": 17.3, "Bader_charge_e": 1.57}, "top_over_its_two_ends_eV": {"r²SCAN": [1.63, 1.51]}, "top_over_the_lowest_form_eV": {"r²SCAN": 1.95}}, {"hop": 2, "between_forms": ["one that isn't listed", "one that isn't listed"], "atoms_that_move_A": [["Rh", 2.76]], "Rh_at_the_top": {"height_A": -0.86, "neighbours_A": {"Ti": [2.41, 2.46], "Rh": [2.51, 2.54, 2.65]}, "next_atom_beyond_those_A": 3.04, "Voronoi_volume_A3": 17.3, "Bader_charge_e": -0.73}, "top_over_the_lowest_form_eV": {"r²SCAN": 1.98}}, {"hop": 3, "between_forms": ["one that isn't listed", "one that isn't listed"], "atoms_that_move_A": [["Rh", 2.74]], "Rh_at_the_top": {"height_A": -0.86, "neighbours_A": {"Ti": [2.42, 2.44], "Rh": [2.49, 2.54, 2.65]}, "next_atom_beyond_those_A": 3.05, "Voronoi_volume_A3": 17.2, "Bader_charge_e": -0.69}, "top_over_the_lowest_form_eV": {"r²SCAN": 1.98}}, {"hop": 4, "between_forms": ["F", "E"], "atoms_that_move_A": [["Rh", 2.76]], "Rh_at_the_top": {"height_A": -2.27, "neighbours_A": {"Rh": [2.49, 2.5, 2.53, 2.53, 2.77, 2.82, 2.85, 2.95]}, "next_atom_beyond_those_A": 3.28, "Voronoi_volume_A3": 17.0, "Bader_charge_e": -0.03}, "top_over_its_two_ends_eV": {"r²SCAN": [1.16, 1.46]}, "top_over_the_lowest_form_eV": {"r²SCAN": 1.99}}], "lowest_route_along_[-101]": {"hops_in_a_repeat": 38, "repeat_A": {"[-101]": 10.75, "[1-21]": 0.0}, "highest_hop": 4, "migration_barrier_eV": {"r²SCAN": 1.99, "PBEsol": 2.01, "RPBE": 1.83}}, "lowest_route_along_[1-21]": {"hops_in_a_repeat": 38, "repeat_A": {"[-101]": 5.37, "[1-21]": 9.31}, "highest_hop": 4, "migration_barrier_eV": {"r²SCAN": 1.99, "PBEsol": 2.01, "RPBE": 1.83}}}, {"defect": "Ta as an interstitial, or on a site beside an interstitial Rh atom", "not_calculated": "The learned potential put this defect's forms, and any routes that it found, over 1 eV above another's."}], "result": {"in the perfect crystal": {"carried_in_r²SCAN_by": "Ta in place of Rh, with one Rh vacancy", "activation_energy_eV": {"r²SCAN": 3.71, "PBEsol": 4.05, "RPBE": 3.45}}, "along [-101]": {"carried_in_r²SCAN_by": "Ta in place of Rh, with one Rh vacancy", "activation_energy_eV": {"r²SCAN": 3.28, "PBEsol": 3.55, "RPBE": 3.06}}, "along [1-21]": {"carried_in_r²SCAN_by": "Ta in place of Rh, with one Rh vacancy", "activation_energy_eV": {"r²SCAN": 3.28, "PBEsol": 3.55, "RPBE": 3.06}}, "segregation_energy_eV_negative_if_bound": {"r²SCAN": 0.2, "PBEsol": 0.12, "RPBE": 0.15}, "easiest_top_over_the_lowest_state_in_the_perfect_crystal_eV": {"r²SCAN": 3.49, "PBEsol": 3.66, "RPBE": 3.21}, "easiest_direction_less_the_perfect_crystal_eV": {"r²SCAN": -0.43, "PBEsol": -0.51, "RPBE": -0.39}, "agreement": "The methods agree on the sign. In r²SCAN, PBEsol and RPBE the activation energy is lower along the interface. They span 0.12 eV, or 24% of the largest.", "with_the_segregation_energy_counted": {"about": "That difference plus the segregation energy is the change in the activation energy of the flux of Ta, while it's dilute and in equilibrium with the perfect crystal. A strongly bound one soon fills its sites, and then gains less.", "easiest_direction_less_the_perfect_crystal_eV": {"r²SCAN": -0.22, "PBEsol": -0.39, "RPBE": -0.24}, "agreement": "The methods agree on the sign. In r²SCAN, PBEsol and RPBE that flux has a lower activation energy along the interface. They span 0.17 eV, or 44% of the largest."}, "log10_rates": {"about": "The common logarithm of (kT/h) exp(−E/kT), per second, with that activation energy as E. The prefactor is assumed, and entropies and correlation are left out, so it may be off by a few powers of ten.", "at_100_C": {"easiest direction": {"r²SCAN": -31.4, "PBEsol": -35.1, "RPBE": -28.4, "spread": 6.7}, "perfect crystal": {"r²SCAN": -37.2, "PBEsol": -41.8, "RPBE": -33.7, "spread": 8.1}}, "at_400_C": {"easiest direction": {"r²SCAN": -11.4, "PBEsol": -13.4, "RPBE": -9.8, "spread": 3.6}, "perfect crystal": {"r²SCAN": -14.6, "PBEsol": -17.2, "RPBE": -12.7, "spread": 4.5}}}}, "structures": {"of": "Ta in place of Rh, with one Rh vacancy, at the interface, relaxed in r²SCAN", "cell_A": [[10.7495, 0.0, 0.0], [-5.3747, 9.3093, 0.0], [5.3747, -3.1031, 22.6404]], "interface_at_z_A": 11.32, "symbols": "N N N N N N N N N N N N N Ti Ti Ti Ti Ti Ti Ti Ti Ti Ti Ti Ti Ti Rh Rh Rh Rh Rh Rh Rh Rh Rh Rh Rh Rh Rh Rh Rh Rh Ti Ti Ti Ti Ti Ti Ti Ti Ti Ti Ti Ti Ti N N N N N N N N N N N N N Ti Ti Ti Ti Ti Ti Ti Ti Ti Ti Ti Ti Ti N N N N N N N N N N N N N Ti Ti Ti Ti Ti Ti Ti Ti Ti Ti Ti Ti Ti Rh Rh Rh Rh Rh Rh Rh Rh Rh Rh Rh Rh Rh Rh Rh Rh Rh Rh Rh Rh Rh Rh Rh Rh Rh Rh Rh Rh Rh Rh Rh Rh Rh Rh Rh Rh Rh Rh Rh Rh Rh Rh Rh Rh Rh Rh Rh Rh Rh Rh Rh Rh Rh Rh Rh Rh Rh Rh Rh Rh Rh Rh Rh Rh Rh Rh Rh Rh Rh Rh Rh Rh Rh Rh Rh Rh Rh Rh Ta", "lowest_form_A": [[9.93, 3.37, 18.46], [12.0, 1.18, 18.49], [2.04, 4.05, 18.47], [14.06, -0.97, 18.46], [4.16, 1.89, 18.52], [4.92, 4.77, 18.52], [-0.01, 6.21, 18.44], [6.21, -0.24, 18.47], [7.03, 2.67, 18.52], [7.85, 5.52, 18.47], [8.24, -2.38, 18.46], [9.1, 0.5, 18.49], [11.13, -1.67, 18.49], [8.7, 2.19, 19.66], [10.74, 0.0, 19.64], [11.54, 2.84, 19.67], [12.8, -2.11, 19.67], [2.91, 0.68, 19.66], [3.64, 3.53, 19.66], [9.51, 5.06, 19.66], [4.99, -1.45, 19.66], [5.87, 1.4, 19.66], [6.59, 4.39, 19.66], [1.61, 5.72, 19.66], [7.88, -0.72, 19.67], [4.5, 6.45, 19.66], [-0.01, 6.21, 21.76], [3.95, -0.75, 21.79], [2.63, 1.65, 21.8], [1.39, 3.95, 21.79], [2.73, 6.26, 21.79], [6.63, -0.76, 21.79], [5.28, 1.58, 21.92], [4.09, 3.95, 21.92], [5.47, 6.21, 21.8], [9.43, -0.79, 21.76], [8.0, 1.46, 21.8], [6.73, 3.8, 21.92], [8.09, 6.13, 21.79], [12.08, -0.73, 21.76], [10.71, 1.54, 21.76], [9.42, 3.81, 21.79], [7.41, 7.14, 12.39], [9.54, 4.95, 12.3], [4.89, -1.37, 12.4], [0.86, 2.88, 12.38], [1.73, 5.8, 12.39], [7.84, -0.67, 12.41], [2.84, 0.75, 12.4], [3.74, 3.61, 12.42], [4.57, 6.48, 12.39], [10.74, 0.01, 12.41], [5.74, 1.48, 12.4], [6.61, 4.28, 12.39], [8.69, 2.13, 12.38], [-1.66, 6.66, 13.51], [0.44, 4.56, 13.53], [1.21, 7.44, 13.54], [2.5, 2.4, 13.59], [3.32, 5.28, 13.6], [9.49, -1.17, 13.57], [4.52, 0.27, 13.59], [5.37, 3.12, 13.61], [6.19, 5.96, 13.58], [12.39, -0.49, 13.57], [7.42, 0.99, 13.58], [8.28, 3.82, 13.56], [10.36, 1.69, 13.56], [7.86, 5.49, 14.75], [9.93, 3.36, 14.76], [-0.01, 6.22, 14.73], [11.99, 1.2, 14.79], [2.07, 4.07, 14.77], [2.89, 6.94, 14.78], [3.29, -0.95, 14.77], [4.14, 1.92, 14.79], [4.95, 4.78, 14.79], [11.15, -1.67, 14.79], [6.19, -0.21, 14.77], [7.03, 2.65, 14.78], [9.09, 0.5, 14.79], [9.51, 5.02, 16.0], [11.58, 2.87, 16.02], [1.64, 5.74, 16.01], [2.89, 0.72, 16.03], [3.72, 3.59, 16.05], [4.53, 6.46, 16.03], [4.95, -1.43, 16.01], [5.79, 1.45, 16.04], [6.61, 4.31, 16.04], [12.81, -2.15, 16.02], [7.84, -0.7, 16.02], [8.68, 2.17, 16.03], [10.74, 0.01, 16.03], [8.27, 3.84, 17.28], [10.34, 1.69, 17.27], [0.42, 4.54, 17.27], [12.4, -0.48, 17.27], [2.48, 2.38, 17.28], [3.29, 5.26, 17.29], [9.09, 6.68, 17.27], [4.55, 0.24, 17.29], [5.37, 3.11, 17.31], [6.18, 5.98, 17.28], [6.6, -1.9, 17.27], [7.45, 0.97, 17.28], [9.49, -1.18, 17.27], [-4.04, 8.55, 1.43], [-0.03, 1.53, 1.42], [-1.4, 3.87, 1.44], [-2.7, 6.25, 1.44], [-1.35, 8.57, 1.45], [2.65, 1.55, 1.41], [1.29, 3.85, 1.44], [-0.01, 6.2, 1.48], [1.37, 8.5, 1.45], [5.38, 1.54, 1.41], [4.01, 3.86, 1.4], [2.7, 6.17, 1.45], [4.05, 8.51, 1.44], [8.06, 1.53, 1.42], [6.69, 3.89, 1.41], [5.38, 6.21, 1.41], [-2.7, 7.76, 3.63], [1.33, 0.77, 3.62], [-0.03, 3.08, 3.62], [-1.37, 5.42, 3.62], [-0.01, 7.74, 3.61], [4.02, 0.78, 3.62], [2.65, 3.1, 3.59], [1.33, 5.41, 3.63], [2.69, 7.73, 3.62], [6.7, 0.76, 3.62], [5.36, 3.09, 3.61], [4.03, 5.4, 3.62], [5.37, 7.74, 3.63], [9.38, 0.75, 3.62], [8.04, 3.1, 3.59], [6.71, 5.42, 3.62], [-1.37, 6.96, 5.81], [2.67, -0.04, 5.82], [1.32, 2.29, 5.8], [-0.04, 4.63, 5.8], [1.32, 6.97, 5.79], [5.36, -0.01, 5.81], [4.02, 2.3, 5.82], [2.66, 4.62, 5.8], [4.01, 6.96, 5.82], [8.05, -0.01, 5.81], [6.69, 2.31, 5.82], [5.36, 4.64, 5.82], [6.72, 6.95, 5.86], [10.73, -0.02, 5.82], [9.37, 2.31, 5.8], [8.04, 4.65, 5.82], [4.02, -0.81, 7.98], [2.69, 1.51, 8.01], [1.31, 3.82, 7.98], [2.65, 6.14, 7.99], [6.72, -0.79, 7.98], [4.0, 3.83, 8.01], [5.32, 6.17, 8.02], [9.39, -0.81, 8.02], [8.03, 1.54, 8.0], [6.69, 3.92, 8.0], [10.74, 6.17, 7.92], [12.08, -0.8, 8.02], [10.71, 1.52, 8.01], [9.34, 3.88, 7.96], [1.2, 5.34, 10.16], [0.01, 7.7, 10.14], [4.07, 0.74, 10.27], [2.62, 3.03, 10.27], [3.92, 5.35, 10.29], [2.69, 7.65, 10.26], [6.77, 0.71, 10.28], [5.34, 3.11, 10.3], [6.68, 5.5, 10.25], [5.37, 7.76, 10.29], [9.37, 0.72, 10.3], [7.99, 3.17, 10.25], [-1.52, 5.54, 9.99], [-2.69, 7.84, 10.25], [1.27, 0.79, 10.32], [-0.15, 3.08, 10.24], [5.38, 1.54, 8.03]], "top_of_the_easiest_route_A": [[9.93, 3.37, 18.46], [12.0, 1.18, 18.49], [2.04, 4.05, 18.47], [14.06, -0.97, 18.46], [4.16, 1.89, 18.52], [4.92, 4.77, 18.52], [-0.01, 6.21, 18.44], [6.21, -0.24, 18.47], [7.03, 2.67, 18.52], [7.85, 5.52, 18.47], [8.24, -2.38, 18.46], [9.1, 0.5, 18.49], [11.13, -1.67, 18.49], [8.7, 2.19, 19.66], [10.74, 0.0, 19.64], [11.54, 2.84, 19.67], [12.8, -2.11, 19.67], [2.91, 0.68, 19.66], [3.64, 3.53, 19.66], [9.51, 5.06, 19.66], [4.99, -1.45, 19.66], [5.87, 1.4, 19.66], [6.59, 4.39, 19.66], [1.61, 5.72, 19.66], [7.88, -0.72, 19.67], [4.5, 6.45, 19.66], [-0.01, 6.21, 21.76], [3.95, -0.75, 21.79], [2.63, 1.65, 21.8], [1.39, 3.95, 21.79], [2.73, 6.26, 21.79], [6.63, -0.76, 21.79], [5.28, 1.58, 21.92], [4.09, 3.95, 21.92], [5.47, 6.21, 21.8], [9.43, -0.79, 21.76], [8.0, 1.46, 21.8], [6.73, 3.8, 21.92], [8.09, 6.13, 21.79], [12.08, -0.73, 21.76], [10.71, 1.54, 21.76], [9.42, 3.81, 21.79], [7.39, 7.13, 12.46], [9.46, 4.91, 12.4], [4.84, -1.42, 12.41], [0.84, 2.83, 12.4], [1.64, 5.76, 12.38], [7.8, -0.7, 12.35], [2.84, 0.69, 12.43], [3.74, 3.54, 12.39], [4.55, 6.46, 12.27], [10.72, -0.02, 12.43], [5.75, 1.44, 12.42], [6.6, 4.25, 12.43], [8.66, 2.1, 12.38], [-1.69, 6.63, 13.57], [0.41, 4.52, 13.54], [1.19, 7.41, 13.54], [2.49, 2.37, 13.59], [3.29, 5.25, 13.48], [9.47, -1.21, 13.54], [4.52, 0.23, 13.6], [5.36, 3.08, 13.62], [6.16, 5.94, 13.59], [12.37, -0.5, 13.6], [7.41, 0.95, 13.59], [8.24, 3.78, 13.61], [10.33, 1.67, 13.58], [7.82, 5.47, 14.8], [9.92, 3.33, 14.78], [-0.02, 6.19, 14.75], [11.98, 1.18, 14.8], [2.06, 4.06, 14.75], [2.88, 6.91, 14.73], [3.28, -0.97, 14.8], [4.13, 1.9, 14.8], [4.93, 4.77, 14.76], [11.12, -1.69, 14.78], [6.18, -0.25, 14.77], [7.01, 2.62, 14.8], [9.07, 0.48, 14.78], [9.5, 5.01, 16.02], [11.58, 2.86, 16.02], [1.64, 5.73, 16.0], [2.88, 0.7, 16.04], [3.7, 3.58, 16.04], [4.51, 6.44, 16.02], [4.95, -1.44, 16.02], [5.78, 1.43, 16.05], [6.59, 4.29, 16.05], [12.79, -2.16, 16.03], [7.84, -0.72, 16.02], [8.68, 2.15, 16.03], [10.73, -0.01, 16.03], [8.26, 3.83, 17.29], [10.33, 1.68, 17.27], [0.41, 4.54, 17.27], [12.39, -0.49, 17.27], [2.47, 2.38, 17.28], [3.29, 5.25, 17.28], [9.09, 6.67, 17.28], [4.55, 0.23, 17.29], [5.36, 3.11, 17.32], [6.17, 5.97, 17.28], [6.6, -1.9, 17.27], [7.44, 0.96, 17.29], [9.48, -1.19, 17.26], [-4.02, 8.59, 1.41], [-0.01, 1.57, 1.42], [-1.38, 3.9, 1.44], [-2.68, 6.28, 1.43], [-1.32, 8.59, 1.45], [2.68, 1.58, 1.4], [1.32, 3.88, 1.44], [0.01, 6.23, 1.48], [1.4, 8.53, 1.45], [5.4, 1.58, 1.41], [4.03, 3.89, 1.4], [2.72, 6.2, 1.44], [4.07, 8.54, 1.42], [8.08, 1.56, 1.41], [6.72, 3.92, 1.41], [5.4, 6.25, 1.41], [-2.66, 7.82, 3.62], [1.35, 0.83, 3.58], [0.0, 3.14, 3.62], [-1.34, 5.46, 3.61], [0.02, 7.81, 3.62], [4.06, 0.82, 3.61], [2.71, 3.13, 3.61], [1.36, 5.46, 3.62], [2.72, 7.79, 3.62], [6.76, 0.83, 3.59], [5.4, 3.14, 3.61], [4.07, 5.46, 3.61], [5.41, 7.79, 3.61], [9.43, 0.81, 3.62], [8.07, 3.14, 3.63], [6.74, 5.48, 3.62], [-1.33, 7.06, 5.8], [2.73, 0.04, 5.82], [1.37, 2.35, 5.79], [0.01, 4.71, 5.78], [1.38, 7.05, 5.77], [5.41, 0.06, 5.82], [4.07, 2.37, 5.81], [2.71, 4.68, 5.77], [4.08, 7.02, 5.8], [8.12, 0.06, 5.81], [6.76, 2.4, 5.81], [5.39, 4.72, 5.82], [6.72, 7.03, 5.85], [10.8, 0.03, 5.82], [9.43, 2.38, 5.82], [8.06, 4.74, 5.82], [0.04, 6.31, 7.94], [2.74, 1.58, 8.02], [1.34, 3.9, 7.96], [2.65, 6.23, 7.89], [6.82, -0.68, 7.96], [5.44, 1.64, 8.0], [4.0, 3.88, 7.95], [4.88, 5.93, 9.05], [9.52, -0.82, 8.03], [8.1, 1.64, 8.01], [6.69, 4.03, 8.02], [8.08, 6.31, 8.01], [12.16, -0.7, 8.01], [10.76, 1.6, 8.02], [9.39, 3.98, 7.98], [1.43, 5.44, 10.08], [0.32, 7.81, 10.23], [4.19, 0.93, 10.31], [2.7, 3.2, 10.26], [5.43, 3.3, 10.28], [3.01, 7.58, 10.23], [6.87, 0.9, 10.27], [6.94, 5.62, 10.42], [5.64, 7.94, 10.38], [9.49, 0.8, 10.3], [8.12, 3.28, 10.26], [-1.18, 5.64, 10.18], [-2.49, 7.95, 10.3], [1.45, 0.93, 10.34], [-0.01, 3.2, 10.24], [4.15, -0.68, 8.04]]}, "notes_on_the_results": {"doubts": ["For Ta in place of Rh, with one Rh vacancy, at the interface: the host can rebuild around it into a structure that is 0.64 eV lower in r²SCAN, at the relaxations' settings. That was set aside, so its forms here are only metastable, and a route through rebuilt ones might have a lower top."]}, "run_times": ["search for forms and paths on the learned potential PET-MAD, 19 runs (107 to 187 atoms): 2 to 3,156 s each on 8 vCPUs (AMD EPYC, Intel Xeon).", "search for forms and paths on the learned potential PET-MAD, 2 runs (186 to 188 atoms): 4,721 to 10,043 s each on 16 vCPUs (AMD EPYC).", "force constants on the learned potential PET-MAD, from which DFT's optimiser starts, 17 runs (186 to 187 atoms): 70 to 378 s each on 8 vCPUs (AMD EPYC, Intel Xeon).", "r²SCAN relaxations of forms, paths and saddles in the DFT code, 22 runs (186 to 187 atoms): 14 to 120 s each on one H100.", "r²SCAN single point, with a search for lower electronic states, in the DFT code, 21 runs (107 to 187 atoms): 35 to 93 s each on one H100.", "PBEsol stresses of the perfect crystal, for its lattice, in the DFT code (1 atoms): 6 s on 16 vCPUs (AMD EPYC).", "PBEsol single point, with a search for lower electronic states, in the DFT code, 9 runs (107 to 187 atoms): 23 to 61 s each on one H100.", "RPBE stresses of the perfect crystal, for its lattice, in the DFT code (1 atoms): 5 s on 16 vCPUs (AMD EPYC).", "RPBE single point, with a search for lower electronic states, in the DFT code, 10 runs (107 to 187 atoms): 23 to 75 s each on one H100.", "r²SCAN single point, with a search for lower electronic states, in the DFT code (187 atoms): 116 s on one H200.", "PBEsol single point, with a search for lower electronic states, in the DFT code, 2 runs (108 to 187 atoms): 21 to 75 s each on one H200.", "r²SCAN relaxations of forms, paths and saddles in the DFT code, 8 runs (107 to 108 atoms): 341 to 831 s each on 8 vCPUs (AMD EPYC 9755, Intel Xeon, Intel Xeon 6975P-C, Intel Xeon Platinum 8488C).", "RPBE single point, with a search for lower electronic states, in the DFT code (108 atoms): 22 s on one H200."]}